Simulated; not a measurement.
{"material": "Pnma Ca₂Sn(001) on F-43m ZnS(100)", "family": "junctions of semiconductors and insulators", "design": {"substrate": "ZnS", "film": "Ca2Sn", "fit": 1}, "method": "One abrupt interface between two stoichiometric slabs in vacuum, at 0 K, with the film strained to the substrate. Indices are on the axes of each space group's standard setting. Each crystal was relaxed beforehand in r²SCAN+rVV10 in VASP. The learned potential PET-MAD ranked its faces and endings, and with D3 chose the arrangement, and but for magnetic metals and some other magnets set the film's thinning and inner displacements and each slab's far face, which DFT holds as they are. r²SCAN+rVV10 in our DFT code (PAW, 480 eV, dipole correction) relaxed up to 6 Å on each side of the interface, and the same atoms of each slab alone, for up to three pairs of endings. The values are those of the pair with the highest work of separation less the cost of its two cuts, which is the potential's less what the bare slabs gain in DFT. Band edges are those of the unstrained bulk crystals in HSE06, plus any spin–orbit shift from r²SCAN in VASP, lined up by the atoms' potentials in each slab's middle, and followed to the interface along any field there.", "check_against_measurements": {"summary": "The valence offsets were compared with published measurements on 103 pairs, whatever face was measured, and the conduction offsets on 40, many of them derived from measured gaps. They were 0.91 and 0.93 eV off (root mean square). Half of the valence offsets were within 0.38 eV, but 19 missed by over 1 eV, and the worst by 3.9 eV. Sorted afterwards, those with a face that is said to be made neutral by a partly filled plane, or with a warning of a field, did no better than predicting no change, and those with a gap of over 6 eV were about 1.2 eV off. The work and the dipole are unchecked. About a fifth of the library was added after this comparison: most of its magnets, ordered alloys and semimetals, every crystal of over 24 atoms, and those with Pr, Nd or a noble gas.", "properties": {"valence offset": {"bar": "missed, with a mean error in a change of 0.92 eV, against a bar of 0.35 and 1.76 for predicting no change", "least_change_taken_as_resolved": "0.95 eV"}, "conduction offset": {"bar": "missed, with a mean error in a change of 0.70 eV, against a bar of 0.35 and 1.42 for predicting no change", "least_change_taken_as_resolved": "0.95 eV"}}}, "known_limit": "Our DFT code often warns that a k-mesh, which is shifted off Γ, lacks the crystal's symmetry. For 107 bulk crystals with that warning, the HSE06 gaps were within 0.1 eV of VASP's. Its effect on the slabs is untested.", "warnings": ["Nothing tests how far the two crystals would react in time, or whether this interface could be grown. Other faces, endings or oxygen contents can give very different values."], "caution": "Some of these results are doubtful; see the notes after them.", "substrate": {"formula": "ZnS", "space_group": "F-43m", "lattice_lengths_A": [5.37, 5.37, 5.37], "face": "(100)", "cells_in_the_ending": 2, "outer_planes_before_relaxing": "S, Zn₂ at 1.3 Å, S₂ at 2.7 Å", "on_the_relaxed_bare_face": "each element's outermost atom lies at a depth of 0.0 Å for S and 1.6 Å for Zn", "hse06_gap_eV": 3.4, "r2scan_rvv10_gap_without_spin_orbit_coupling_eV": 2.7, "spin_orbit_coupling_included": true, "bare_ionisation_energy_eV": 8.09, "bare_electron_affinity_eV": 4.68}, "film": {"formula": "Ca2Sn", "space_group": "Pnma", "lattice_lengths_A": [7.907, 5.04, 9.531], "face": "(001)", "cells_in_the_ending": 1, "outer_planes_before_relaxing": "Ca, Sn at 0.7 Å, Ca at 1.1 Å, Ca at 2.4 Å", "on_the_relaxed_bare_face": "each element's outermost atom lies at a depth of 0.0 Å for Ca and 0.6 Å for Sn", "note": "The lattice lengths are the unstrained crystal's, and the bare levels the strained film's.", "hse06_gap_eV": 0.38, "r2scan_rvv10_gap_without_spin_orbit_coupling_eV": 0.31, "spin_orbit_coupling_included": true, "bare_ionisation_energy_eV": 2.71, "bare_electron_affinity_eV": 2.33}, "fit": "3 cells of Ca₂Sn(001) on 8 of ZnS(100), with [100] along [01-1], in 115.4 Å² and 202 atoms; the film is strained by +0.4% and −4.0% in the plane and +1.1% along its normal", "values": {"valence_offset_eV": 2.51, "conduction_offset_eV": -0.51, "work_of_separation_J_per_m2": 1.68, "shortest_distance_across_A": 2.58, "interface_dipole_eV": -2.87, "alignment": "straddling (type I), with the lower conduction edge in Ca₂Sn and the higher valence edge in Ca₂Sn"}, "standard_errors": {}, "definitions": {"valence_offset_eV": "The film's valence edge less the substrate's.", "conduction_offset_eV": "The film's conduction edge less the substrate's.", "work_of_separation_J_per_m2": "The energy to part the interface into two relaxed slabs, with the film still strained.", "shortest_distance_across_A": "The shortest distance between an atom of the substrate and one of the film.", "interface_dipole_eV": "How far joining raises the film's levels against the substrate's, from where a common vacuum level puts them."}, "search": ["the learned potential PET-MAD, with D3's dispersion, relaxed 32 placings of 2 pairs of endings, and has a work of separation of 1.74 J/m² for this one", "ZnS(100) is made neutral by a partly filled outer plane, and ends, before relaxing and in 2 cells of its face, in S, Zn₂ at 1.3 Å, S₂ at 2.7 Å", "Ca₂Sn ends, before relaxing and in one cell of its face, in Ca, Sn at 0.7 Å, Ca at 1.1 Å, Ca at 2.4 Å"], "other_endings": ["in the same DFT with ZnS ending in Zn, S₂ at 1.3 Å, Zn₂ at 2.7 Å, which ranks 0.09 J/m² behind: valence offset +2.60 eV, conduction offset −0.43 eV, dipole −0.98 eV and work of separation 1.30 J/m², with a bare ionisation energy of 6.29 eV for ZnS and Sn–Zn nearest across (its joined cell's furthest atom, of Zn, moved 1.21 Å; less sure, for a rearranged joined cell)"], "bonding": "shortest distance across 2.58 Å (Ca–S, the film's atom first); contacts within 1.17 times their covalent radii and 0.7 Å of both atoms' shortest: Ca–S 14.7 per nm² at 2.58–3.07 Å, Sn–Zn 1.7 per nm² at 2.77 Å, Ca–Zn 12.1 per nm² at 2.81–3.37 Å", "structure": {"cell_A": [[0.0, 7.595, 0.0], [-15.19, 0.0, 0.0], [0.0, 0.0, 56.0]], "symbols": "S Zn Zn S S Zn Zn S S Zn Zn S S Zn Zn S S Zn Zn S S Zn Zn S S Zn Zn S S Zn Zn S S Zn Zn S S Zn Zn S S Zn Zn S S Zn Zn S S Zn Zn S S Zn Zn S S Zn Zn S S Zn Zn S S Zn Zn S S Zn Zn S S Zn Zn S S Zn Zn S S Zn Zn S S Zn Zn S S Zn Zn S S Zn Zn S S Zn Zn S S Zn Zn S S Zn Zn S S Zn Zn S Ca Sn Ca Ca Sn Ca Ca Sn Ca Ca Sn Ca Ca Sn Ca Ca Sn Ca Ca Sn Ca Ca Sn Ca Ca Sn Ca Ca Sn Ca Ca Sn Ca Ca Sn Ca Ca Sn Ca Ca Sn Ca Ca Sn Ca Ca Sn Ca Ca Sn Ca Ca Sn Ca Ca Sn Ca Ca Sn Ca Ca Sn Ca Ca Sn Ca Ca Sn Ca Ca Sn Ca Ca Sn Ca Ca Sn Ca Ca Sn Ca Ca Sn Ca Ca Sn Ca Ca Sn Ca", "substrate_atoms": 112, "positions_from_the_learned_potential_A": [[-7.6, 1.9, 6.98], [-7.6, 0.45, 8.59], [-7.6, 3.35, 8.59], [-5.7, 3.8, 9.85], [-9.5, 3.8, 9.85], [-5.67, 1.9, 11.21], [-9.52, 1.9, 11.21], [-7.6, 1.9, 12.53], [-7.6, 5.7, 12.56], [-11.39, 3.8, 13.89], [-7.6, 3.8, 13.89], [-5.7, 3.8, 15.23], [-9.49, 3.8, 15.23], [-5.7, 1.9, 16.57], [-9.49, 1.9, 16.57], [-7.6, 1.9, 17.92], [-7.6, 5.7, 17.92], [-11.39, 3.8, 19.26], [-7.6, 3.8, 19.26], [-5.7, 3.74, 20.55], [-9.52, 3.8, 20.59], [-9.52, 5.67, 21.93], [-9.49, 1.95, 21.97], [-7.59, 2.01, 23.3], [-7.56, 5.46, 23.19], [-7.81, 7.44, 24.22], [-7.38, 3.88, 24.94], [-9.49, 3.74, 26.1], [-11.4, 5.7, 6.98], [-11.4, 4.25, 8.59], [-11.39, 7.15, 8.59], [-9.5, 0.0, 9.85], [-13.29, 0.0, 9.85], [-9.47, 5.7, 11.21], [-13.32, 5.7, 11.21], [-11.4, 5.7, 12.53], [-11.4, 1.9, 12.56], [0.0, 0.0, 13.89], [-11.39, 0.0, 13.89], [-9.49, 0.0, 15.23], [-13.29, 0.0, 15.23], [-9.49, 5.7, 16.57], [-13.29, 5.7, 16.57], [-11.39, 5.7, 17.92], [-11.39, 1.9, 17.92], [0.0, 0.0, 19.26], [-11.39, 0.0, 19.26], [-9.5, 0.02, 20.65], [-13.29, 7.58, 20.64], [-13.29, 1.91, 21.93], [-13.29, 5.67, 21.98], [-11.36, 5.8, 23.37], [-11.42, 1.91, 23.39], [-11.44, 3.84, 24.71], [-10.22, 0.22, 24.81], [-13.29, 4.71, 26.0], [-0.0, 1.9, 6.98], [-0.0, 0.45, 8.59], [-0.0, 3.35, 8.59], [-13.3, 3.8, 9.85], [-1.9, 3.8, 9.85], [-13.27, 1.9, 11.21], [-1.93, 1.9, 11.21], [-0.0, 1.9, 12.53], [-0.0, 5.7, 12.56], [-3.8, 3.8, 13.89], [0.0, 3.8, 13.89], [-13.29, 3.8, 15.23], [-1.9, 3.8, 15.23], [-13.29, 1.9, 16.57], [-1.9, 1.9, 16.57], [0.0, 1.9, 17.92], [0.0, 5.7, 17.92], [-3.8, 3.8, 19.26], [0.0, 3.8, 19.26], [-13.29, 3.8, 20.63], [-1.87, 3.79, 20.59], [-1.87, 5.67, 21.93], [-1.89, 1.94, 21.97], [-15.15, 1.9, 23.39], [-0.04, 5.78, 23.38], [-1.19, 0.18, 24.78], [-15.14, 3.82, 24.72], [-1.89, 3.73, 26.1], [-3.8, 5.7, 6.98], [-3.8, 4.25, 8.59], [-3.8, 7.15, 8.59], [-1.9, 0.0, 9.85], [-5.7, 0.0, 9.85], [-1.88, 5.7, 11.21], [-5.72, 5.7, 11.21], [-3.8, 5.7, 12.53], [-3.8, 1.9, 12.56], [-7.6, 0.0, 13.89], [-3.8, 0.0, 13.89], [-1.9, 0.0, 15.23], [-5.7, 0.0, 15.23], [-1.9, 5.7, 16.57], [-5.7, 5.7, 16.57], [-3.8, 5.7, 17.92], [-3.8, 1.9, 17.92], [-7.6, 0.0, 19.26], [-3.8, 0.0, 19.26], [-1.89, 0.01, 20.65], [-5.7, 0.0, 20.63], [-5.69, 1.92, 21.98], [-5.7, 5.63, 21.85], [-3.83, 5.45, 23.19], [-3.79, 2.01, 23.31], [-4.0, 3.89, 24.94], [-3.62, 7.44, 24.21], [-5.7, 0.05, 25.43], [-10.75, 1.23, 49.02], [-8.22, 7.21, 48.34], [-8.23, 4.07, 48.18], [-10.76, 6.35, 46.72], [-10.76, 3.22, 46.41], [-8.22, 1.22, 45.57], [-8.22, 5.02, 44.46], [-10.76, 7.02, 43.64], [-10.76, 2.62, 43.28], [-8.22, 0.11, 41.91], [-8.22, 3.31, 41.55], [-10.76, 5.34, 40.77], [-10.76, 1.54, 39.6], [-8.22, 7.11, 38.82], [-8.22, 3.91, 38.46], [-10.76, 6.42, 37.09], [-10.76, 3.23, 36.73], [-8.22, 1.2, 35.95], [-8.22, 4.99, 34.78], [-10.76, 7.02, 34.0], [-10.76, 2.62, 33.65], [-8.22, 0.11, 32.27], [-8.22, 3.31, 31.92], [-10.76, 5.33, 31.12], [-10.76, 1.42, 30.18], [-8.35, 7.06, 29.24], [-8.34, 3.95, 28.73], [-10.78, 5.94, 27.12], [-11.83, 1.24, 27.21], [-8.06, 1.32, 26.58], [-0.63, 1.23, 49.02], [-13.29, 7.21, 48.34], [-13.29, 4.07, 48.18], [-0.63, 6.35, 46.72], [-0.63, 3.22, 46.41], [-13.29, 1.22, 45.57], [-13.28, 5.02, 44.46], [-0.63, 7.02, 43.64], [-0.63, 2.62, 43.28], [-13.29, 0.11, 41.91], [-13.29, 3.31, 41.55], [-0.63, 5.34, 40.77], [-0.63, 1.54, 39.6], [-13.29, 7.11, 38.82], [-13.29, 3.91, 38.46], [-0.63, 6.42, 37.09], [-0.63, 3.23, 36.73], [-13.29, 1.2, 35.95], [-13.29, 4.99, 34.78], [-0.63, 7.02, 34.0], [-0.63, 2.62, 33.65], [-13.29, 0.11, 32.27], [-13.29, 3.31, 31.92], [-0.62, 5.32, 31.13], [-0.62, 1.42, 30.18], [-13.29, 6.91, 29.2], [-13.29, 3.69, 28.62], [-0.61, 5.93, 27.13], [-14.76, 1.24, 27.22], [-13.3, 7.47, 24.62], [-5.69, 1.23, 49.02], [-3.16, 7.21, 48.34], [-3.17, 4.07, 48.18], [-5.69, 6.35, 46.72], [-5.7, 3.22, 46.41], [-3.16, 1.22, 45.57], [-3.16, 5.02, 44.46], [-5.69, 7.02, 43.64], [-5.69, 2.62, 43.28], [-3.16, 0.11, 41.91], [-3.16, 3.31, 41.55], [-5.69, 5.34, 40.77], [-5.69, 1.54, 39.6], [-3.16, 7.11, 38.82], [-3.16, 3.91, 38.46], [-5.69, 6.42, 37.09], [-5.69, 3.23, 36.73], [-3.16, 1.2, 35.95], [-3.16, 4.99, 34.78], [-5.69, 7.02, 34.0], [-5.69, 2.62, 33.65], [-3.16, 0.11, 32.27], [-3.16, 3.31, 31.92], [-5.69, 5.31, 31.11], [-5.69, 1.57, 29.97], [-3.04, 7.06, 29.24], [-3.04, 3.95, 28.73], [-5.69, 6.32, 27.62], [-5.69, 3.33, 27.11], [-3.32, 1.31, 26.58]], "relaxed_positions_A": [[-7.6, 1.9, 6.98], [-7.6, 0.45, 8.59], [-7.6, 3.35, 8.59], [-5.7, 3.8, 9.85], [-9.5, 3.8, 9.85], [-5.67, 1.9, 11.21], [-9.52, 1.9, 11.21], [-7.6, 1.9, 12.53], [-7.6, 5.7, 12.56], [-11.39, 3.8, 13.89], [-7.6, 3.8, 13.89], [-5.7, 3.8, 15.23], [-9.49, 3.8, 15.23], [-5.7, 1.9, 16.57], [-9.49, 1.9, 16.57], [-7.6, 1.9, 17.92], [-7.6, 5.7, 17.92], [-11.39, 3.8, 19.26], [-7.6, 3.8, 19.26], [-5.7, 3.74, 20.53], [-9.52, 3.79, 20.58], [-9.52, 5.67, 21.92], [-9.49, 1.95, 21.99], [-7.59, 2.01, 23.31], [-7.57, 5.46, 23.17], [-7.79, 7.43, 24.22], [-7.38, 3.91, 24.95], [-9.49, 3.74, 26.06], [-11.4, 5.7, 6.98], [-11.4, 4.25, 8.59], [-11.39, 7.15, 8.59], [-9.5, 0.0, 9.85], [-13.29, 0.0, 9.85], [-9.47, 5.7, 11.21], [-13.32, 5.7, 11.21], [-11.4, 5.7, 12.53], [-11.4, 1.9, 12.56], [0.0, 0.0, 13.89], [-11.39, 0.0, 13.89], [-9.49, 0.0, 15.23], [-13.29, 0.0, 15.23], [-9.49, 5.7, 16.57], [-13.29, 5.7, 16.57], [-11.39, 5.7, 17.92], [-11.39, 1.9, 17.92], [0.0, 0.0, 19.26], [-11.39, 0.0, 19.26], [-9.5, 0.03, 20.63], [-13.29, 7.58, 20.63], [-13.29, 1.91, 21.94], [-13.29, 5.65, 21.97], [-11.35, 5.78, 23.35], [-11.43, 1.88, 23.39], [-11.43, 3.82, 24.7], [-10.22, 0.17, 24.85], [-13.29, 4.69, 25.97], [-0.0, 1.9, 6.98], [-0.0, 0.45, 8.59], [-0.0, 3.35, 8.59], [-13.3, 3.8, 9.85], [-1.9, 3.8, 9.85], [-13.27, 1.9, 11.21], [-1.93, 1.9, 11.21], [-0.0, 1.9, 12.53], [-0.0, 5.7, 12.56], [-3.8, 3.8, 13.89], [0.0, 3.8, 13.89], [-13.29, 3.8, 15.23], [-1.9, 3.8, 15.23], [-13.29, 1.9, 16.57], [-1.9, 1.9, 16.57], [0.0, 1.9, 17.92], [0.0, 5.7, 17.92], [-3.8, 3.8, 19.26], [0.0, 3.8, 19.26], [-13.29, 3.79, 20.62], [-1.87, 3.79, 20.58], [-1.88, 5.67, 21.92], [-1.9, 1.95, 21.99], [-15.16, 1.88, 23.39], [-0.04, 5.78, 23.35], [-1.18, 0.16, 24.84], [-15.15, 3.82, 24.7], [-1.9, 3.74, 26.06], [-3.8, 5.7, 6.98], [-3.8, 4.25, 8.59], [-3.8, 7.15, 8.59], [-1.9, 0.0, 9.85], [-5.7, 0.0, 9.85], [-1.88, 5.7, 11.21], [-5.72, 5.7, 11.21], [-3.8, 5.7, 12.53], [-3.8, 1.9, 12.56], [-7.6, 0.0, 13.89], [-3.8, 0.0, 13.89], [-1.9, 0.0, 15.23], [-5.7, 0.0, 15.23], [-1.9, 5.7, 16.57], [-5.7, 5.7, 16.57], [-3.8, 5.7, 17.92], [-3.8, 1.9, 17.92], [-7.6, 0.0, 19.26], [-3.8, 0.0, 19.26], [-1.9, 0.02, 20.63], [-5.7, 0.0, 20.62], [-5.7, 1.91, 21.99], [-5.7, 5.64, 21.84], [-3.83, 5.45, 23.17], [-3.8, 2.01, 23.31], [-4.01, 3.91, 24.95], [-3.61, 7.43, 24.22], [-5.7, 0.01, 25.44], [-10.76, 1.28, 49.05], [-8.22, 7.26, 48.36], [-8.23, 4.12, 48.2], [-10.76, 6.4, 46.75], [-10.76, 3.27, 46.43], [-8.22, 1.27, 45.59], [-8.22, 5.07, 44.49], [-10.76, 7.07, 43.66], [-10.76, 2.67, 43.31], [-8.22, 0.16, 41.93], [-8.22, 3.35, 41.58], [-10.76, 5.38, 40.8], [-10.76, 1.59, 39.63], [-8.22, 7.15, 38.85], [-8.22, 3.96, 38.49], [-10.76, 6.47, 37.12], [-10.76, 3.27, 36.76], [-8.22, 1.24, 35.98], [-8.22, 5.04, 34.81], [-10.76, 7.07, 34.03], [-10.76, 2.67, 33.67], [-8.22, 0.16, 32.3], [-8.22, 3.35, 31.95], [-10.77, 5.36, 31.13], [-10.75, 1.52, 30.2], [-8.35, 7.13, 29.26], [-8.35, 3.99, 28.74], [-10.78, 5.89, 27.19], [-11.83, 1.2, 27.24], [-8.05, 1.31, 26.6], [-0.63, 1.28, 49.05], [-13.29, 7.26, 48.36], [-13.29, 4.12, 48.2], [-0.63, 6.4, 46.75], [-0.63, 3.27, 46.43], [-13.29, 1.27, 45.59], [-13.28, 5.07, 44.49], [-0.63, 7.07, 43.66], [-0.63, 2.67, 43.31], [-13.29, 0.16, 41.93], [-13.29, 3.35, 41.58], [-0.63, 5.38, 40.8], [-0.63, 1.59, 39.63], [-13.29, 7.15, 38.85], [-13.29, 3.96, 38.49], [-0.63, 6.47, 37.12], [-0.63, 3.27, 36.76], [-13.29, 1.24, 35.98], [-13.29, 5.04, 34.81], [-0.63, 7.07, 34.03], [-0.63, 2.67, 33.67], [-13.29, 0.16, 32.3], [-13.29, 3.35, 31.95], [-0.62, 5.36, 31.13], [-0.64, 1.53, 30.2], [-13.29, 6.92, 29.21], [-13.29, 3.68, 28.64], [-0.6, 5.89, 27.2], [-14.75, 1.2, 27.24], [-13.29, 7.44, 24.61], [-5.69, 1.28, 49.05], [-3.16, 7.26, 48.36], [-3.17, 4.12, 48.2], [-5.69, 6.4, 46.75], [-5.7, 3.27, 46.43], [-3.16, 1.27, 45.59], [-3.16, 5.07, 44.49], [-5.69, 7.07, 43.66], [-5.69, 2.67, 43.31], [-3.16, 0.16, 41.93], [-3.16, 3.35, 41.58], [-5.69, 5.38, 40.8], [-5.69, 1.59, 39.63], [-3.16, 7.15, 38.85], [-3.16, 3.96, 38.49], [-5.69, 6.47, 37.12], [-5.69, 3.27, 36.76], [-3.16, 1.24, 35.98], [-3.16, 5.04, 34.81], [-5.69, 7.07, 34.03], [-5.69, 2.67, 33.67], [-3.16, 0.16, 32.3], [-3.16, 3.35, 31.95], [-5.69, 5.37, 31.21], [-5.69, 1.63, 30.0], [-3.04, 7.13, 29.26], [-3.04, 3.99, 28.74], [-5.69, 6.37, 27.71], [-5.69, 3.37, 27.08], [-3.33, 1.31, 26.6]], "largest_force_eV_per_A": 0.013}, "notes_on_the_results": {"warnings": ["ZnS's bare levels, and so the dipole, are those of its partly filled plane, and may be far from a real surface's. So may the line-up, where the crystals hardly bond.", "The joined cell has next to no gap in r²SCAN, so the offsets depend on how the states there are filled.", "The joined cell has rearranged, moving an atom of S in ZnS by 2.9 Å and an atom of Sn in Ca₂Sn by 2.3 Å, and another search could end elsewhere."]}, "run_times": ["structure search with the learned potential PET-MAD and D3 (202 atoms): 523 s on 16 vCPUs (AMD EPYC).", "r²SCAN+rVV10 potentials and edges of a bulk crystal in our DFT code, 2 runs (2 to 12 atoms): 4 to 7 s each on 16 vCPUs (AMD EPYC).", "HSE06 band edges of a bulk crystal in our DFT code, 2 runs (2 to 12 atoms): 9 to 13 s each on 16 vCPUs (AMD EPYC, Intel Xeon).", "r²SCAN+rVV10 relaxation of a slab in our DFT code, 5 runs (90 to 202 atoms): 105 to 1,433 s each on 16 vCPUs (AMD EPYC).", "r²SCAN+rVV10 single point of a slab in our DFT code, 2 runs (202 atoms): 235 to 250 s each on 60 vCPUs (Intel Xeon).", "r²SCAN+rVV10 single point of a slab in our DFT code, 3 runs (90 to 112 atoms): 72 to 88 s each on 16 vCPUs (AMD EPYC)."]}